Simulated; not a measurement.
{"series": "Defects between the sites in fluorite-type CaF2, at the charge -1", "what_changes": "the guest", "about": "These values are gathered from the members' own records, and the series may have further members that aren't given here. A pair of members is compared in the methods that have both. The methods disagree on it if two put it in opposite orders, each by more than any stated margin, and it's otherwise too close to tell if one is within that margin. Signs are counted likewise. A percentage is null where the mean size is within the margin. Agreement between methods doesn't show that they're right.", "quantities": [{"quantity": "the relaxation volume with the Fermi level tied to the valence band's edge, in Å³", "methods_and_checks": ["Plane-wave PAW DFT, from supercells' stresses, with each method on its own lattice. Against measurements, and as a share of their mean size, HSE06 missed the volumes of 12 dopants in Si, Ge, GaAs and diamond by 20% on average, the pressure shifts of 16 levels in Si, Ge, GaAs and InP by 19%, and the traceless dipoles of 6 defects in Si and diamond by 26%, with every clear sign right. Most of those levels' shifts are largely the band's own. No other host was checked, and so no oxide or nitride."], "members": [{"member": "an interstitial F", "HSE06": 9.3, "DD-r²SCAN": 8.1, "r²SCAN": 8.5}, {"member": "an interstitial H", "HSE06": 8.6, "DD-r²SCAN": 8.0, "r²SCAN": 7.9}], "agreement": {"margin": 0.7, "all methods": {"on_each_member's_sign": {"agree": 2, "disagree": 0}, "on_each_pair's_order": {"agree": 0, "disagree": 0, "too_close_to_tell": 1}}, "DD-r²SCAN against HSE06": {"on_each_member's_sign": {"agree": 2, "disagree": 0}, "on_each_pair's_order": {"agree": 0, "disagree": 0, "too_close_to_tell": 1}, "mean_difference": -0.9, "mean_absolute_difference_as_percent_of_the_mean_size": 10.1, "mean_absolute_difference_in_changes_between_members_as_percent_of_their_mean_size": 85.7}, "r²SCAN against HSE06": {"on_each_member's_sign": {"agree": 2, "disagree": 0}, "on_each_pair's_order": {"agree": 0, "disagree": 0, "too_close_to_tell": 1}, "mean_difference": -0.75, "mean_absolute_difference_as_percent_of_the_mean_size": 8.4, "mean_absolute_difference_in_changes_between_members_as_percent_of_their_mean_size": 14.3}}}]}